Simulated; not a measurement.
{"formula": "TiO(SeO4)", "space_group": "C2/c", "property": "band gap", "method": {"name": "HSE06, without phonons or spin–orbit coupling, but for the values that name the coupling", "program": "dft"}, "notes": ["HSE06's band edges were sought on its k-mesh, at points where the ground state's bands lie at or near their edges, and where its own levels pointed to a narrower gap. So a place that symmetry doesn't fix is usually taken from those bands, and is only rough.", "Coordinates of k are in the reciprocal axes of the conventional cell."], "structure": {"cell": {"a": 5.321, "b": 14.18, "c": 9.767, "beta": 90.97}, "sites": [["Ti", "4c", 0.25, 0.25, 0], ["Ti", "4e", 0, 0.5926, 0.25], ["Se", "8f", 0.2482, 0.1091, 0.5647], ["O", "8f", 0.0346, 0.1513, 0.9112], ["O", "8f", 0.0477, 0.3041, 0.4055], ["O", "8f", 0.1856, 0.3283, 0.8498], ["O", "8f", 0.2173, 0.4756, 0.3269], ["O", "8f", 0.2361, 0.4303, 0.5938]], "relaxed_in": "r²SCAN", "starting_structure": "a guess, made by putting other elements into another crystal's structure, and relaxing or resizing it with learned potentials"}, "values": {"band_gap_eV": 4.37, "gap_type": "indirect, but nearly direct", "valence_top_at": "Γ", "conduction_bottom_at": "zone-boundary point k = (0, 1, 0)", "least_direct_gap_eV": 4.39, "least_direct_gap_at": "near k = (0, 0.83, 0)", "band_gap_with_spin_orbit_eV": 4.37}, "ground_state": {"method": "r²SCAN", "program": "dft", "energy_above_hull_meV_per_atom": 19, "band_gap_eV": 3.12, "magnetic_order": "none"}, "notes_on_the_results": {"notes": ["Spin–orbit coupling doesn't change the gap in r²SCAN on this structure, and so is taken not to change HSE06's.", "The remaining notes are on the crystal's structure and ground state.", "An estimate puts this formula's other structure higher. It rests on a stored DFT result in the DFT code's r²SCAN+rVV10, shifted by a fit to the scale of the DFT code's r²SCAN. Only the shift depends on a structure that a learned potential relaxed."], "on_the_method": {"known_error": "In our tests on 35 oxides of early transition metals to which it gave over 4 eV, HSE06's gap was always wider than the measured one, mostly an edge of absorption, by 1.0 eV on average."}}, "run_times": {"this_property": ["HSE06 single point with band energies (28 atoms, 20 k-points, bands at 9 k-points): 40 s on 16 vCPUs (AMD EPYC).", "r²SCAN+SOC single point with band energies (28 atoms, 30 k-points, with a search for the band edges over many further k-points): 35 s on 16 vCPUs (AMD EPYC).", "Together these used 20 vCPU-minutes.", "Of these, the runs added for a study of the band edges with spin–orbit coupling (methods run: r²SCAN+SOC) used 9.3 vCPU-minutes.", "A calculation may also rest on runs that weren't added for it."]}}